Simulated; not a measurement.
{"formula": "Fr2GaAlSe4", "space_group": "C2", "property": "effective masses", "method": {"name": "r²SCAN+rVV10 without spin–orbit coupling or phonons, as the bare bands' conductivity masses, averaged over each edge's carriers at 300 K", "program": "The DFT code and BoltzTraP2 26.3.1", "known_error": "In our tests against HSE06 with spin–orbit coupling, r²SCAN's mean masses were 8% off for the electrons of 12 semiconductors and 13% off for the holes of nine, which were mostly too light."}, "notes": ["A carrier's mass is the harmonic mean over directions.", "The distance to the next band is the least at one k-point, among the states within 0.1 eV of the edge.", "Coordinates of k are in the reciprocal axes of the conventional cell.", "The remaining notes are on the crystal's structure and ground state.", "Nearly all the compounds of Fr from which the hull is built are copies of like elements' compounds, so a missing competing phase is likelier than usual.", "The gap in r²SCAN+rVV10 is typically 20 to 30% too narrow, by our tests."], "values": {"electron_mass_mₑ": 0.3, "electron_masses_by_direction_mₑ": {"at 9° from the normal to the ab plane": 0.25, "at 9° from a": 0.29, "along b": 0.37}, "electron_density_of_states_mass_mₑ": 0.29, "effective_density_of_conduction_states_at_300_K_per_cm3": 3.9e+18, "conduction_bottom_at": "Γ", "distance_to_the_next_conduction_band_eV": 0.8, "hole_mass_mₑ": 2.0, "hole_masses_by_direction_mₑ": {"at 10° from c": 1.2, "at 10° from the normal to the bc plane": 1.5, "along b": 48}, "hole_density_of_states_mass_mₑ": 3.5, "effective_density_of_valence_states_at_300_K_per_cm3": 1.6e+20, "valence_top_at": "near k = (0, 0.53, 0)", "distance_to_the_next_valence_band_eV": 0.24}, "structure": {"cell": {"a": 7.674, "b": 12.782, "c": 6.119, "beta": 113.32}, "sites": [["Fr", "2a", 0, 0, 0], ["Fr", "2b", 0, 0.2859, 0.5], ["Ga", "2a", 0, 0.641, 0], ["Al", "2b", 0, 0.6453, 0.5], ["Se", "4c", 0.1845, 0.5396, 0.3472], ["Se", "4c", 0.1838, 0.7471, 0.8427]], "relaxed_in": "r²SCAN+rVV10", "starting_structure": "a guess, made by putting other elements into another crystal's structure, with its cell estimated from like compounds, by learned potentials and a fit to DFT's volumes"}, "ground_state": {"method": "r²SCAN+rVV10", "program": "dft", "energy_above_hull_meV_per_atom": 2, "magnetic_order": "none"}, "run_times": {"this_property": ["r²SCAN+rVV10 single point with band energies, 6 runs (8 atoms, 36 k-points): from 16 s (bands at 64 k-points) to 73 s (bands at 320 k-points) on 16 vCPUs (Intel Xeon), summing to 4.8 min.", "BoltzTraP2, band interpolation and Boltzmann transport (8 atoms, 4 bands, 720 irreducible k-points): 22 s on 4 vCPUs (AMD EPYC).", "Together these used 79 vCPU-minutes."]}}